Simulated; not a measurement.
{"property": "nucleation of a metal on a surface: a small cluster, flat against heaped", "metal": "Mn", "atoms": 2, "substrate": "bare C54-TiSi₂(001)", "series": ["Mn clusters on bare C54-TiSi₂(001), by the number of atoms", "Clusters of 2 atoms on bare C54-TiSi₂(001), by the metal", "Clusters of 2 Mn atoms, by the substrate"], "slab": "The slab was cut from the bulk crystal, with 4 atomic layers. The lowest 2 are held at the bulk's places. Its cell has 96 atoms. This four-layer slab takes a slight (2×1) distortion, which is calculated and not a measured one. This clean face is only metastable. ", "method": "Plane-wave PAW DFT, with a dipole correction, a 3×3 k-mesh and 0.15 eV of Gaussian smearing, from which the energies are extrapolated to none. r²SCAN+rVV10 (cutoff 510 eV) chose the structures. RPBE (420 eV) and PBEsol (420 eV) relaxed those again wherever they give a value, with no wider search. All are on r²SCAN+rVV10's lattice. In the DFT code each final energy had a search for lower electronic states with collinear spins, which doesn't try every magnetic order. There is no spin–orbit, zero-point or thermal term, and no vibrations were calculated. The free atom is in each method's lowest state, which needn't be the real atom's.", "search": "The learned potentials PET-MAD-S v1.6.0 and PET-OMat-S v1.0.0 (with D3) and a third one relaxed 350 random, grown and altered starts, and any that split or came within 4.3 Å of its periodic image was dropped. r²SCAN+rVV10 at 450 eV on a 2×2 k-mesh shifted off Γ began to relax 12 of their low structures, and went on with 5, of which 2 had the full settings. A potential also chose some of the relaxations' steps, but every structure here ends on DFT's own forces (at most 0.06 eV/Å, or 0.08 in the other relaxed methods).", "definitions": "A cluster is heaped if an atom sits on top of others, or stands over 1.2 Å above one and clearly further from the slab, so an upright one counts. Any other is called flat, and can be tilted, puckered or even three-dimensional. Either may be a saddle. One under which a bond of the slab has parted counts apart, as reacted. Reactions, alloying and defects weren't searched for. But for their difference, the energies are of the lower of flat and heaped, and a positive binding is a gain.", "known_errors": "This method missed our own marks against measurements. In r²SCAN+rVV10, dimers' binding on metals had a median error of 47% (0.09 eV; always guessing the measured median gives 34%), too strong in 6 of 14, with the right sign in 10 of 11 changes over 0.1 eV. Lone atoms' binding, nearly all on metals, had a median error of 26% (0.53 eV; always guessing the measured median gives 15%), too strong in 21 of 26, with the right sign in 48 of 62 changes over 0.1 eV. Whether the flat cluster of six is the lower gave the observed wetting in 50 of 59 pairs, and wrongly said 'wets' in 9 and 'does not wet' in 0, while guessing that metals alone are wetted gets 50. No nitride, silica or passivated face was among these. A search of twice the effort from another seed, on 25 random pairs of this sort, ended over 0.1 eV lower for 8 of 129 structures and as much higher for 1 (by at most 1.2 eV, or 11% of that one's binding against free atoms). It found 6 forms that the first hadn't, and missed 3. With a denser mesh (and a metal one layer thicker) or a wider sheet, the binding per atom of 12 clusters of four against free atoms moved by at most 0.09 eV (2%). Heaped less flat moved by at most 0.11 eV (10% of its mean size), but for one case whose new search missed the lowest heap, by 2.0 eV.", "doubts": ["Some of these results are doubtful; see the notes after them."], "energies_eV": {"binding per atom, against lone adatoms": {"r²SCAN+rVV10": 0.36, "RPBE": 0.38, "PBEsol": 0.42}, "binding of the last atom, against a lone adatom": {"r²SCAN+rVV10": 0.72, "RPBE": 0.76, "PBEsol": 0.84}, "binding per atom, against free atoms": {"r²SCAN+rVV10": 2.85, "RPBE": 2.54, "PBEsol": 3.5}}, "agreement_on_the_sign": {"binding per atom, against lone adatoms": "all 3 methods agree"}, "forms_not_found": {"heaped": "The potentials' search gave no heaped structure, so DFT tried none."}, "reacted_over_the_lowest_intact_in_r²SCAN+rVV10_eV": -1.45, "structures_in_r²SCAN+rVV10": {"surface_cell_ang": [[12.55, 0.0], [-1.76, 12.49]], "flat": {"shape": "a line", "raised_atoms": 0, "distances_between_neighbours_ang": [2.85], "each_atom's_nearest_in_the_slab_ang": ["Si 2.42, Si 2.45, Ti 2.57", "Si 2.41, Si 2.46, Ti 2.56"], "heights_over_the_clean_slab's_highest_atom_but_H_ang": [1.79, 1.76], "largest_move_of_a_slab_atom_but_H_ang": 0.27, "bader_charge_e": 0.29, "atoms'_Hirshfeld_moments_muB": [4.0, 4.0], "moment_of_the_cell_muB": 4.4, "work_function_eV": 3.68, "binding_within_the_cluster_lifted_off_and_frozen_eV": 0.48, "binding_of_that_frozen_cluster_to_the_slab_eV": 5.23, "distance_to_its_periodic_image_ang": 9.9, "atoms_from_its_middle_ang": ["Mn 0.50 -1.33 0.02", "Mn -0.50 1.33 -0.02"], "nearest_slab_atoms_ang": ["Si -2.04 0.75 -1.78", "Si -1.09 -1.72 -1.76", "Si 1.92 -2.41 -1.67", "Si 0.11 2.97 -1.74", "Ti 0.97 0.36 -1.87"]}, "reacted": {"shape": "a line", "distances_between_neighbours_ang": [2.37], "each_atom's_nearest_in_the_slab_ang": ["Si 2.38, Si 2.43", "Si 2.24, Si 2.29, Si 2.30, Si 2.41, Ti 2.52, Ti 2.53"], "heights_over_the_clean_slab's_highest_atom_but_H_ang": [1.15, -0.41], "slab_bonds_parted": {"Si–Si": 4, "Si–Ti": 2}, "largest_move_of_a_slab_atom_but_H_ang": 1.54, "bader_charge_e": -0.35, "atoms'_Hirshfeld_moments_muB": [4.0, -1.5], "moment_of_the_cell_muB": 2.3, "work_function_eV": 4.01, "distance_to_its_periodic_image_ang": 11.1, "atoms_from_its_middle_ang": ["Mn 0.26 0.85 0.78", "Mn -0.26 -0.85 -0.78"], "nearest_slab_atoms_ang": ["Si -1.36 -2.59 0.11", "Si 1.03 -1.33 -2.62", "Si -1.70 -0.73 -2.57", "Si -0.62 2.73 -0.38", "Si 2.03 -0.14 -0.55", "Ti -2.35 0.51 -0.42", "Ti 1.45 -2.68 -0.37", "Ti 0.14 1.32 -2.49", "Ti 2.47 2.35 -0.42", "Ti -0.77 -3.33 -2.51"]}}, "lone_adatom": {"binding_against_the_free_atom_eV": {"r²SCAN+rVV10": 2.49, "RPBE": 2.16, "PBEsol": 3.08}, "in_r²SCAN+rVV10": {"each_atom's_nearest_in_the_slab_ang": ["Si 2.40, Si 2.40"], "heights_over_the_clean_slab's_highest_atom_but_H_ang": [1.87], "largest_move_of_a_slab_atom_but_H_ang": 0.2, "bader_charge_e": 0.16, "atoms'_Hirshfeld_moments_muB": [4.4], "moment_of_the_cell_muB": 2.2, "work_function_eV": 3.8}}, "free_atom's_unpaired_electrons": {"r²SCAN+rVV10": 5.0, "RPBE": 5.0, "PBEsol": 5.0}, "clean_slab_in_r²SCAN+rVV10": {"work_function_eV": 3.84}, "notes_on_the_results": {"doubts": ["With 1 and 2 Mn a reacted structure lies lower in r²SCAN+rVV10, so the intact ones that the energies use are only metastable."]}, "run_times": ["relaxations with a learned potential, and not DFT, 5 runs (97 to 98 atoms): 1 to 22 s each on one shared H100.", "search for a cluster's structures on the learned potential PET-MAD-S v1.6.0, 2 runs (97 to 98 atoms): 387 to 615 s each on 8 vCPUs (AMD EPYC, Intel Xeon).", "search for a cluster's structures on the learned potential PET-OMat-S v1.0.0, 2 runs (97 to 98 atoms): 100 to 411 s each on 8 vCPUs (AMD EPYC, Intel Xeon).", "r²SCAN+rVV10 points of a first look at a cluster, in the DFT code, 11 runs (97 to 98 atoms): 14 to 24 s each on one H100.", "r²SCAN+rVV10 points of a first look at a cluster (first steps chosen on PET-MAD-S v1.6.0, corrected to them), in the DFT code, 5 runs (97 to 98 atoms): 24 to 41 s each on one H100.", "r²SCAN+rVV10 points of a first look at a cluster (first steps chosen on PET-OMat-S v1.0.0, corrected to them), in the DFT code, 6 runs (97 to 98 atoms): 21 to 30 s each on one H100.", "r²SCAN+rVV10 points that relax a cluster, in the DFT code (98 atoms): 11 s on one H100.", "r²SCAN+rVV10 points that relax a cluster (first steps chosen on PET-OMat-S v1.0.0, corrected to them), in the DFT code, 3 runs (97 to 98 atoms): 15 to 21 s each on one H100.", "r²SCAN+rVV10 points that relax a cluster, with the search for lower states, in the DFT code, 2 runs (97 to 98 atoms): 51 to 72 s each on one H100.", "r²SCAN+rVV10 points that relax a cluster, with the search for lower states (first steps chosen on PET-OMat-S v1.0.0, corrected to them), in the DFT code (98 atoms): 71 s on one H100.", "RPBE points that relax a cluster, with the search for lower states, in the DFT code (98 atoms): 44 s on one H100.", "PBEsol points that relax a cluster, with the search for lower states, in the DFT code (98 atoms): 48 s on one H100.", "r²SCAN+rVV10 single points of a cluster lifted off its slab, with the search for lower states, in the DFT code (2 atoms): 13 s on one H100.", "r²SCAN+rVV10 relaxation of a clean slab (96 atoms): 940 s on 16 vCPUs (AMD EPYC).", "test of whether clusters break a slab's bonds, on the learned potential PET-MAD-S v1.6.0 (100 atoms): 200 s on 4 vCPUs (Intel Xeon).", "test of whether clusters break a slab's bonds, on the learned potential PET-OMat-S v1.0.0 (100 atoms): 135 s on 4 vCPUs (Intel Xeon).", "drawing of a cluster's random starts, 14 runs (97 to 102 atoms): 2 to 4 s each on 4 vCPUs (AMD EPYC, Intel Xeon).", "r²SCAN+rVV10 points that relax a cluster (first steps chosen on PET-MAD-S v1.6.0, corrected to them), in the DFT code, 2 runs (97 atoms): 38 to 47 s each on one H100.", "r²SCAN+rVV10 points that relax a cluster, with the search for lower states (first steps chosen on PET-MAD-S v1.6.0, corrected to them), in the DFT code, 2 runs (97 atoms): 64 to 113 s each on one H100.", "RPBE relaxation of a clean slab, 2 runs (96 atoms): 62 to 275 s each on 16 vCPUs (AMD EPYC).", "RPBE points that relax a cluster, with the search for lower states (first steps chosen on PET-MAD-S v1.6.0, corrected to them), in the DFT code (97 atoms): 56 s on one H100.", "PBEsol relaxation of a clean slab, 2 runs (96 atoms): 104 to 673 s each on 16 vCPUs (Intel Xeon).", "PBEsol points that relax a cluster, with the search for lower states (first steps chosen on PET-MAD-S v1.6.0, corrected to them), in the DFT code (97 atoms): 54 s on one H100.", "r²SCAN+rVV10 single point of a clean slab, with the search for lower states, in the DFT code (96 atoms): 2,126 s on 16 vCPUs (AMD EPYC 9755).", "r²SCAN+rVV10 states of a free atom in the DFT code (1 atoms): 39 s on 8 vCPUs (AMD EPYC).", "RPBE single point of a clean slab, with the search for lower states, in the DFT code (96 atoms): 512 s on 16 vCPUs (AMD EPYC).", "RPBE states of a free atom in the DFT code (1 atoms): 13 s on 8 vCPUs (AMD EPYC).", "PBEsol single point of a clean slab, with the search for lower states, in the DFT code (96 atoms): 414 s on 16 vCPUs (Intel Xeon).", "PBEsol states of a free atom in the DFT code (1 atoms): 10 s on 8 vCPUs (AMD EPYC)."]}